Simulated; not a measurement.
{"formula": "FrLa2CuS4", "space_group": "Cmcm", "property": "effective masses", "method": {"name": "r²SCAN+rVV10 without spin–orbit coupling or phonons, as the bare bands' conductivity masses, averaged over each edge's carriers at 300 K", "program": "The DFT code and BoltzTraP2 26.3.1", "known_error": "In our tests against HSE06 with spin–orbit coupling, r²SCAN's mean masses were 8% off for the electrons of 12 semiconductors and 13% off for the holes of nine, which were mostly too light."}, "notes": ["A carrier's mass is the harmonic mean over directions.", "The distance to the next band is the least at one k-point, among the states within 0.1 eV of the edge.", "Coordinates of k are in the reciprocal axes of the conventional cell.", "The remaining notes are on the crystal's structure and ground state.", "Nearly all the compounds of Fr from which the hull is built are copies of like elements' compounds, so a missing competing phase is likelier than usual.", "r²SCAN+rVV10 puts Cu's and Ag's filled d levels too high, so such a compound's gap is typically 0.6 to 1.1 eV too narrow, and can close."], "values": {"electron_mass_mₑ": 0.76, "electron_masses_by_direction_mₑ": {"along a": 0.41, "along b": 1.0, "along c": 1.8}, "electron_density_of_states_mass_mₑ": 0.88, "effective_density_of_conduction_states_at_300_K_per_cm3": 2.1e+19, "conduction_bottom_at": "zone-boundary point k = (0, 1, 0)", "distance_to_the_next_conduction_band_eV": 0.0, "hole_mass_mₑ": 2.9, "hole_masses_by_direction_mₑ": {"along a": 1.5, "along c": 3.6, "along b": 10}, "hole_density_of_states_mass_mₑ": 4.4, "effective_density_of_valence_states_at_300_K_per_cm3": 2.3e+20, "valence_top_at": "near k = (0, 1, 0.33)", "distance_to_the_next_valence_band_eV": 0.0}, "structure": {"cell": {"a": 4.177, "b": 14.71, "c": 14.209}, "sites": [["Fr", "4c", 0, 0.1015, 0.25], ["La", "8f", 0, 0.3655, 0.0588], ["Cu", "4c", 0, 0.8295, 0.25], ["S", "4a", 0, 0, 0], ["S", "4c", 0, 0.4118, 0.25], ["S", "8f", 0, 0.256, 0.611]], "relaxed_in": "r²SCAN+rVV10", "starting_structure": "a guess, made by putting other elements into another crystal's structure, with its cell estimated from like compounds, by learned potentials and a fit to DFT's volumes"}, "ground_state": {"method": "r²SCAN+rVV10", "program": "dft", "energy_above_hull_meV_per_atom": 0, "magnetic_order": "none"}, "run_times": {"this_property": ["r²SCAN+rVV10 single point with band energies, 6 runs (16 atoms, 24 k-points): from 16 s (bands at 54 k-points) to 3.0 min (bands at 320 k-points) on 16 vCPUs, summing to 5.8 min.", "r²SCAN+rVV10 single point with band energies (16 atoms, 24 k-points, bands at 1 k-point): 67 s on 4 vCPUs (Intel Xeon).", "BoltzTraP2, band interpolation and Boltzmann transport (16 atoms, 7 bands, 440 irreducible k-points): 17 s on 4 vCPUs (Intel Xeon).", "Together these used 99 vCPU-minutes."]}}